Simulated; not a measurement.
{"solid": "VCl3", "about": "A crystal that was calculated as a possible film or rival in conductors' atomic layer deposition. It may be unstable, or no solid at these temperatures. It was relaxed from a database's structure, with no shaking. No other forms were searched, so this needn't be the lowest or the usual one.", "method": "Plane-wave PAW DFT, with no Hubbard U or spin–orbit coupling. rev-vdW-DF2 made the structures, and the other functionals are single points on those. Each energy had a search for lower electronic states, and is extrapolated to no smearing. optB88-vdW is close kin to rev-vdW-DF2, so their agreement shows little, and RPBE has no dispersion, which leaves layered and molecular crystals strained or unbound. Every functional's thermal terms come from rev-vdW-DF2's harmonic phonons (by phonopy), at a fixed volume, with no electronic, magnetic or configurational entropy. Melting, sublimation and other changes of phase are ignored.", "lab_check": "This sort of solid hasn't been checked against measurements here.", "formation_in_eV_an_atom": {"from": "solid V and Cl₂ as an ideal gas at 1 bar", "static_energy": {"rev-vdW-DF2": -1.421, "r²SCAN+rVV10": -1.7, "optB88-vdW": -1.512, "RPBE": -1.183}, "agreement_on_that": "The methods agree on the sign, and range over 0.52 eV an atom, or 36% of their mean.", "enthalpy_at_298_K": {"rev-vdW-DF2": -1.406, "r²SCAN+rVV10": -1.685, "optB88-vdW": -1.497, "RPBE": -1.168}, "free_energy_at_200_°C": {"rev-vdW-DF2": -1.115, "r²SCAN+rVV10": -1.395, "optB88-vdW": -1.206, "RPBE": -0.878}, "free_energy_at_300_°C": {"rev-vdW-DF2": -1.056, "r²SCAN+rVV10": -1.335, "optB88-vdW": -1.147, "RPBE": -0.818}, "free_energy_at_400_°C": {"rev-vdW-DF2": -0.998, "r²SCAN+rVV10": -1.277, "optB88-vdW": -1.089, "RPBE": -0.76}}, "in_rev-vdW-DF2": {"space_group": "R-3 (148)", "volume_in_Å³_an_atom": 22.23, "shortest_distances_in_Å": {"Cl–Cl": 3.269, "Cl–V": 2.372}, "structure": {"cell": {"a_Å": 6.73, "b_Å": 6.73, "c_Å": 6.73, "alpha": 52.546, "beta": 52.546, "gamma": 52.546}, "fractional_positions": "V 0.6667 0.6667 0.6667; V 0.3333 0.3333 0.3333; Cl 0.2692 0.9219 0.5739; Cl 0.9219 0.5739 0.2692; Cl 0.4261 0.7308 0.0781; Cl 0.0781 0.4261 0.7308; Cl 0.7308 0.0781 0.4261; Cl 0.5739 0.2692 0.9219"}, "phonons": {"atoms_in_the_supercell": 32, "highest_in_cm⁻¹_with_no_LO–TO_splitting": 331, "zero_point_energy_in_eV_an_atom": 0.035, "entropy_at_298_K_in_J/K_a_mole_of_formula_units": 127.5}}, "Kohn–Sham_gap_in_eV_on_the_k-mesh,_which_can_miss_the_band_edges_or_a_crossing": {"rev-vdW-DF2": 0.0, "r²SCAN+rVV10": 0.58, "optB88-vdW": 0.0, "RPBE": 0.0}, "moments_in_μB": {"rev-vdW-DF2": {"largest_on_an_atom": 1.86, "net_a_formula_unit": 2.0}, "r²SCAN+rVV10": {"largest_on_an_atom": 1.85, "net_a_formula_unit": 2.0}, "optB88-vdW": {"largest_on_an_atom": 1.86, "net_a_formula_unit": 2.0}, "RPBE": {"largest_on_an_atom": 1.87, "net_a_formula_unit": 2.0}}, "doubts": ["Only collinear magnetic orders that fit this cell were searched. Without a U these functionals describe such a salt's open d shells poorly.", "Some of these results are doubtful; see the notes after them."], "notes_on_the_results": {"doubts": ["0.2% of its modes are imaginary, down to 38i cm⁻¹, so either this structure would distort or the supercell or its k-mesh is too small. They count as 50 cm⁻¹, which makes its entropy doubtful."]}, "run_times": ["rev-vdW-DF2 relaxation of a crystal (8 atoms): 15 s on 16 vCPUs (AMD EPYC).", "rev-vdW-DF2 single point, with a search for lower electronic states (8 atoms): 41 s on 16 vCPUs (AMD EPYC).", "r²SCAN+rVV10 single point, with a search for lower electronic states (8 atoms): 52 s on 16 vCPUs (Intel Xeon).", "optB88-vdW single point, with a search for lower electronic states (8 atoms): 40 s on 16 vCPUs (Intel Xeon).", "RPBE single point, with a search for lower electronic states (8 atoms): 23 s on 16 vCPUs (Intel Xeon).", "rev-vdW-DF2 forces for phonopy's finite displacements, in the DFT code (32 atoms): 377 s on 16 vCPUs (Intel Xeon)."]}